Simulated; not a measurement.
{"formula": "Tl2ZrW3O12", "space_group": "C2", "property": "effective masses", "method": {"name": "r²SCAN without spin–orbit coupling or phonons, as the bare bands' conductivity masses, averaged over each edge's carriers at 300 K", "program": "The DFT code and BoltzTraP2 26.3.1", "known_error": "We have no test on bands as narrow as its holes', whose masses depend strongly on the functional, and whose real carriers often hop as small polarons, while in our tests the electrons' masses of 12 semiconductors were 8% off HSE06's."}, "notes": ["A carrier's mass is the harmonic mean over directions.", "The distance to the next band is the least at one k-point, among the states within 0.1 eV of the edge.", "Spin–orbit coupling on its heavy atoms can change the masses markedly.", "Coordinates of k are in the reciprocal axes of the conventional cell.", "The remaining notes are on the crystal's structure and ground state.", "In a wide-gap oxide of Ti, V, Nb, Ta, Mo or W, the gap in r²SCAN is typically 0 to 15% below the measured edge of absorption, by our tests."], "caution": "Some of these results are doubtful; see the notes after them.", "structure": {"cell": {"a": 12.701, "b": 7.533, "c": 7.375, "beta": 125.04}, "sites": [["Tl", "4c", 0.1443, 0, 0.3878], ["Zr", "2a", 0, 0.6204, 0], ["W", "2b", 0, 0.5829, 0.5], ["W", "4c", 0.249, 0.8331, 0.9837], ["O", "4c", 0.065, 0.633, 0.3322], ["O", "4c", 0.1227, 0.4297, 0.6909], ["O", "4c", 0.1258, 0.795, 0.6928], ["O", "4c", 0.1334, 0.4319, 0.0602], ["O", "4c", 0.1347, 0.8195, 0.0689], ["O", "4c", 0.1883, 0.1148, 0.9394]], "relaxed_in": "r²SCAN", "starting_structure": "a guess, made by putting other elements into another crystal's structure, and relaxing or resizing it with learned potentials"}, "values": {"electron_mass_mₑ": 2.8, "electron_masses_by_direction_mₑ": {"at 19° from the normal to the ab plane": 1.9, "along b": 2.0, "at 19° from a": 37}, "electron_density_of_states_mass_mₑ": 4.2, "effective_density_of_conduction_states_at_300_K_per_cm3": 2.2e+20, "conduction_bottom_at": "zone-boundary point k = (1, 0, 0)", "distance_to_the_next_conduction_band_eV": 0.42, "hole_mass_mₑ": 3.4, "hole_masses_by_direction_mₑ": {"at 2° from a": 1.6, "along b": 4.8, "at 2° from the normal to the ab plane": 22}, "hole_density_of_states_mass_mₑ": 8.3, "effective_density_of_valence_states_at_300_K_per_cm3": 6e+20, "valence_top_at": "zone-boundary point k = (1, 0, −0.5)", "distance_to_the_next_valence_band_eV": 0.02}, "ground_state": {"method": "r²SCAN", "program": "dft", "energy_above_hull_meV_per_atom": 3, "magnetic_order": "none"}, "notes_on_the_results": {"notes": ["The valence band comes within 0.02 eV of its top at the zone-boundary point k = (1, 0, 0) too.", "HSE06 puts the valence top near k = (1.01, 0, −0.33), so the holes' masses may differ from these."]}, "run_times": {"this_property": ["r²SCAN single point with band energies, 5 runs (18 atoms, 3×3×3 k-mesh): from 13 s (bands at 57 k-points) to 67 s (bands at 320 k-points) on 16 vCPUs, summing to 2.4 min.", "r²SCAN single point with band energies, 2 runs (18 atoms, 3×3×3 k-mesh): 22 s (bands at 8 k-points) and 22 s (bands at 1 k-point) on 4 vCPUs (Intel Xeon).", "BoltzTraP2, band interpolation and Boltzmann transport (18 atoms, 8 bands, 585 irreducible k-points): 24 s on 4 vCPUs (Intel Xeon).", "Together these used 43 vCPU-minutes."]}}